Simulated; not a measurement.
{"formula": "VWO4", "space_group": "Cmmm", "property": "magnetic ground state among collinear orders", "method": {"name": "r²SCAN", "program": "dft", "known_error": "On oxides and halides that come out as metals without a U in our tests, it told rightly whether a magnet has a net moment or is an antiferromagnet in 25 of 44, and gave moments to 32 of 38 that have no magnetic order. Its competing phases and elements may have used one too. Put on one zero, their energies agreed within 0.13 meV per atom in nine of ten, but about one magnetic run in fifty ended in another state."}, "notes": ["The moments are spins alone, and a site's is that within a sphere whose radius is about 0.4 of its atom's shortest bond.", "The values with spin–orbit coupling rest on a further run, with no atom moved and the spins started along c. All the others leave it out.", "The polarisation is averaged over about 0.1 eV.", "Moments that are too large can reverse the polarisation's sign, as they do in iron.", "In our tests r²SCAN made most magnetic metals' net moments too large, a few by over half. A weak moment can be several times too large, and even a large one may not be real.", "Without a U, r²SCAN can turn an insulating oxide or halide with moments into a metal."], "caution": "Some of these results are doubtful; see the notes after them.", "values": {"magnetic_order": "ferromagnetic", "kind_of_order_is_decided_in_this_method": false, "net_moment_μB_per_formula_unit": 2.2, "magnetisation_T": 0.4, "site_moments_μB": {"V": 1.5, "W": 0.14}, "spin_polarisation_at_fermi_level_percent": 70, "with_spin_orbit": {"sizes_of_spin_moments_μB": {"V": 1.5}, "net_spin_moment_μB_per_formula_unit": 2.17}, "without_it_on_the_same_k_points": {"sizes_of_spin_moments_μB": {"V": 1.5}, "net_spin_moment_μB_per_formula_unit": 2.18}, "list_of_orders": [{"order": "parallel spins", "energy_meV_per_magnetic_atom": 0}, {"order": "spins opposed in none of the V–V pairs at 2.86 Å, half at 4.73 Å and all at 6.79 Å", "energy_meV_per_magnetic_atom": 2.8}, {"order": "spins opposed in none of the V–V pairs at 2.86 Å, half at 4.73 Å and none at 6.79 Å", "energy_meV_per_magnetic_atom": 7.9}, {"order": "spins opposed in all of the V–V pairs at 2.86 Å, all at 4.73 Å and none at 6.79 Å", "energy_meV_per_magnetic_atom": 31}]}, "structure": {"cell": {"a": 6.582, "b": 6.794, "c": 2.857}, "sites": [["V", "2a", 0, 0, 0], ["W", "2c", 0.5, 0, 0.5], ["O", "4h", 0.2096, 0, 0.5], ["O", "4i", 0, 0.2936, 0]], "relaxed_in": "r²SCAN", "starting_structure": "a guess, made by putting other elements into another crystal's structure, and relaxing or resizing it with learned potentials"}, "ground_state": {"method": "r²SCAN", "program": "dft", "energy_above_hull_meV_per_atom": 38}, "notes_on_the_results": {"notes": ["By their coarse meshes of k-points, the list's energies can be several meV off.", "The crystal lies 38 meV per atom above another structure of this formula, one from our own calculations in space group C2/m.", "The magnetic order is undecided, since the lowest states are too close to rank with confidence. The values are for one of them.", "This is the lowest state found from 14 collinear starts. The list's distances and energies, per V, are from rougher runs with fewer k-points, on the structure relaxed from parallel spins. The list leaves out further states, from +32 up."]}}